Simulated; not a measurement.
{"reaction": "MoI4 + SiF2 → Mo(SiF2I)I3", "what": "Insertion in the gas: SiF2 inserts into the Mo–I bond.", "about": "One reaction of two uncharged molecules in the gas. The first is a precursor for atomic layer or chemical vapour deposition, a fragment of one or the product of its earlier exchanges, and the other a co-reactant, etchant, by-product or radical that it may meet. Such reactions run where doses overlap, and are only analogues of those on a surface. The reaction was listed by rule, so the same pair may react faster in another way, and its molecules may never have been made. Each is taken as a monomer, though some, such as BH3 and many of Al's, dimerise. Formulas show which atoms are joined, and no multiple bonds.", "method": {"program": "PySCF 2.15.1, in Gaussian basis sets with density fitting. Elements beyond Kr have scalar-relativistic core potentials, and lighter ones no relativity.", "search": "The learned potential OrbMol-v2 searched each molecule's shapes, conformers and spins. It sought the path from random guesses with the bonds half made, and by drawing the free molecules together, and followed each saddle down on both sides. Isomers of one complex are taken to interconvert freely.", "structures": "The lowest few forms of each molecule and the lowest path's saddles were relaxed in ωB97X-D3(BJ), in def2-TZVP with def2-SVP on C and H. So were that path's intermediates, and the reactants' complex and the deepest one where the potential binds them by over 34 kJ/mol, in one whole spin. That functional also gave the harmonic vibrations (by finite differences), the dipoles, the Mayer bond orders and the Hirshfeld charges, whose free atoms are spherical, spin-restricted Hartree–Fock ones.", "energies": "Single points on those structures in def2-TZVPD, with no counterpoise correction. ωB97M-V is the main method, and each molecule has the spin that is lowest in it. Open shells are unrestricted, and so is a singlet saddle, pair's complex or molecule with a partly filled d shell, where ωB97X-D3(BJ) finds that lower. Those states were tested for stability only in that functional, from which the others start. The d⁰ molecules of Cr, Ru and Os were tested too, unless a doubt says otherwise, but are taken as open shells only where all four functionals prefer that by 8 kJ/mol or more, since exact exchange favours it. Other singlet molecules are restricted and untested. r²SCAN has no exact exchange, and usually puts barriers too low. Spin–orbit coupling is left out, but for the levels of free O, OH and halogen atoms, which are from separate first-order PBE0 runs in our DFT code.", "thermal_terms": "Ideal gases at 1 bar, of rigid rotors with unscaled harmonic vibrations, each in one conformer. The entropy of modes under about 100 cm⁻¹ is damped by Grimme's formula. All the methods share these terms.", "rates": "Transition-state theory from the free reactants over each saddle, with Eckart's tunnelling. That is in series with their meeting, as hard spheres 5 Å across, and with the products' parting, by detailed balance with such a meeting (or for a single product, with its falling apart at kT/h). They're forward rates, in the limit of high pressure, with any complex in a steady state. An error of 10 kJ/mol changes one eightfold at 300 °C. The shared entropies' error can be tenfold too, and isn't in the spread."}, "known_errors": ["Against measurements on small molecules, ωB97M-V missed three of our five marks. Its reaction enthalpies are off by 7 kJ/mol on average (8%) in 27 cases with no transition metal, which passed, and by 20 (24%) in 14 with one, which missed. Its 16 rates of abstraction are off threefold on average, which passed. Its 12 other rates are off twentyfold, and their changes between like cases by 106%, which missed. The worst are its only two of transition metals: Ti(NMe2)4 with NH3 is ten million times too slow, for no known reason, and Fe(CO)4 with H2, which changes spin, 20,000 times too fast. Its 20 activation energies are off by 7 kJ/mol (42%), which missed. In that order CCSD(T), which lacks that Ti case, is off by 6%, 16%, elevenfold, eightfold and 21%. Four more cases have no calculated rate. Nearly all the rates are of silanes and germanes, and none is of Mo, W, Ru, Rh or Ir, nor of an exchange between centres, a silylation, an addition to an oxo or a transfer of O.", "In 47 random cases with a rate, most of them small, a separate search from other random starts gave one over ten times higher in 1 (2%), by 300,000 times, and over ten times lower in 2.", "DFT refines only the potential's lowest saddle for a stage, unless that fails. "], "molecules": {"MoI4": {"spin": "triplet", "other_spins_over_it_kJ_mol": {"singlet, as one determinant that mixes spins (⟨S²⟩ is 1.01 in ωB97M-V), so the pure spin's gap can be twice this": {"ωB97M-V": 33.4, "PW6B95-D3(BJ)": 30.6, "PBE0-D3(BJ)": 33.5, "r²SCAN-D4": 39.8}}, "reacting_bonds": ["Mo–I 2.53 Å, order 1.28"], "charges_e": ["Mo +0.34"], "dipole_D": 0.0, "symmetry_number": 12}, "SiF2": {"spin": "singlet", "dipole_D": 1.09, "symmetry_number": 2}, "Mo(SiF2I)I3": {"spin": "triplet", "other_spins_over_it_kJ_mol": {"singlet, as one determinant that mixes spins (⟨S²⟩ is 0.69 in ωB97M-V), so the pure spin's gap can be twice this": {"ωB97M-V": 53.6, "PW6B95-D3(BJ)": 43.2, "PBE0-D3(BJ)": 52.1, "r²SCAN-D4": 63.4}}, "reacting_bonds": ["Mo–Si 2.42 Å, order 1.00", "Si–I 2.41 Å, order 1.14"], "charges_e": ["Mo +0.30", "Si +0.24"], "dipole_D": 3.05, "symmetry_number": 1}}, "the_parted_bond_in_the_product": "Mo–I 4.01 Å, order 0.08", "reaction_enthalpy_at_298_K_kJ_mol": {"ωB97M-V": -114.5, "PW6B95-D3(BJ)": -116.9, "PBE0-D3(BJ)": -132.1, "r²SCAN-D4": -130.4, "range": "17.6 kJ/mol, 14% of their mean size", "signs": "agree"}, "of_which_zero_point_kJ_mol": 7.1, "reaction_entropy_at_298_K_J_mol_K": -160.4, "ωB97M-V_reaction_free_energy_at_1_bar_kJ_mol": {"100 °C": -54.0, "200 °C": -37.2, "300 °C": -20.5, "400 °C": -3.9}, "paths": [{"whole_spin": "triplet", "tries": 192, "path": "The lowest that one search found. A lower one may exist.", "another_search": "Those tries were in two searches, of which the other gave a path that DFT didn't confirm whole.", "stages": [{"no_barrier": "On the potential the free reactants can fall together into the product with no barrier. ωB97X-D3(BJ) single points at 23 places on that approach, from -8 to -140 kJ/mol over those molecules in their lowest spins, show none over 4 kJ/mol, though one between two of them wouldn't show, and that functional and basis tend to bind more than ωB97M-V does."}], "lowest_complexes_found": [{"what": "an intermediate with both the old and the new bonds, off the path that was found", "enthalpy_over_the_free_reactants_at_298_K_kJ_mol": {"ωB97M-V": -78.3, "PW6B95-D3(BJ)": -85.3, "PBE0-D3(BJ)": -95.6, "r²SCAN-D4": -82.6, "range": "17.3 kJ/mol, 20% of their mean size", "signs": "agree"}, "entropy_at_298_K_J_mol_K": -154.5, "parting": ["Mo–I 2.73 Å, order 0.79"], "forming": ["Mo–Si 2.35 Å, order 0.97", "Si–I 2.55 Å, order 0.72"], "other_bonds_between_the_two": ["I–Si 2.76 Å, order 0.43"], "charge_on_the_first_reactants_atoms_e": 0.03, "spin_on_them": 1.95}, {"what": "the reactants' complex", "enthalpy_over_the_free_reactants_at_298_K_kJ_mol": {"ωB97M-V": -15.8, "PW6B95-D3(BJ)": -20.3, "PBE0-D3(BJ)": -18.8, "r²SCAN-D4": -16.3, "range": "4.5 kJ/mol, 25% of their mean size", "signs": "agree"}, "entropy_at_298_K_J_mol_K": -145.5, "parting": ["Mo–I 2.61 Å, order 0.99"], "forming": ["Mo–Si 3.49 Å, order 0.05", "Si–I 2.93 Å, order 0.39"], "other_bonds_between_the_two": ["Mo–F 2.33 Å, order 0.19"], "charge_on_the_first_reactants_atoms_e": 0.08, "spin_on_them": 1.96}]}], "rates": {"no_saddle": "The methods enter only by the reaction's free energy, so their agreement says nothing of the rate's error.", "°C": [100, 200, 300, 400], "log10_rate_constant_cm3_per_molecule_and_s": {"hard spheres": [-9.5, -9.5, -9.5, -9.4]}, "ωB97M-V_log10_chance_per_collision": [0.0, 0.0, 0.0, 0.0], "ωB97M-V_limited_at_300_°C_by": "the reactants' meeting, so this is only a ceiling, and the need to line up can make the real rate far lower"}, "doubts": ["A single product has to lose its energy in collisions, so at a reactor's low pressure the rate can be far lower, or the product may fall apart in another way."], "run_times": ["search over shapes, conformers and spins, with the learned potential OrbMol-v2, 3 runs (3 to 8 atoms): 10 to 34 s each on 4 vCPUs (AMD EPYC, Intel Xeon).", "ωB97X-D3(BJ) relaxations and vibrations, and single points in four functionals, in PySCF, 2 runs (5 to 8 atoms): 7,653 to 17,987 s each on 16 vCPUs (AMD EPYC, Intel Xeon).", "ωB97X-D3(BJ) relaxations and vibrations, and single points in four functionals, in PySCF (3 atoms): 40 s on 4 vCPUs (AMD EPYC).", "search for a reaction's path, with the learned potential OrbMol-v2, 2 runs (8 atoms): 109 to 125 s each on 16 vCPUs (Intel Xeon).", "ωB97X-D3(BJ) single points along a path, in PySCF, 2 runs (8 atoms): 1,480 to 1,846 s each on 16 vCPUs (AMD EPYC).", "ωB97X-D3(BJ) saddle search and vibrations, and single points in four functionals, in PySCF (8 atoms): 21,877 s on 16 vCPUs (Intel Xeon).", "ωB97X-D3(BJ) relaxation of a complex, its vibrations, and single points in four functionals, in PySCF, 3 runs (8 atoms): 2,061 to 3,922 s each on 16 vCPUs (AMD EPYC)."]}